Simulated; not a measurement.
{"material": "Fm-3m Pd(100) on P6₃/m AcCl₃(10-11)", "family": "metals on semiconductors and insulators", "design": {"substrate": "AcCl3", "film": "Pd", "fit": 1}, "method": "One abrupt interface between two stoichiometric slabs in vacuum, at 0 K, with the film strained to the substrate. Indices are on the axes of each space group's standard setting. Each crystal was relaxed beforehand in r²SCAN+rVV10 in VASP. The learned potential PET-MAD ranked its faces and endings, and with D3 chose the arrangement, and but for magnetic metals and some other magnets set the film's thinning and inner displacements and each slab's far face, which DFT holds as they are. r²SCAN+rVV10 in our DFT code (PAW, 480 eV, dipole correction) relaxed up to 6 Å on each side of the interface, and the same atoms of each slab alone, for up to three pairs of endings. The values are those of the pair with the highest work of separation less the cost of its two cuts, which is the potential's less what the bare slabs gain in DFT. Band edges are those of the unstrained bulk crystals in HSE06, plus any spin–orbit shift from r²SCAN in VASP, lined up by the atoms' potentials in each slab's middle, and followed to the interface along any field there.", "check_against_measurements": {"summary": "The barriers were compared with published measurements on 249 pairs, whatever face was measured and with a pair's two barriers related by its measured gap, and were 0.45 eV off for electrons and 0.53 for holes (root mean square), with the largest misses on wide gaps. Their differences between two substrates under one metal beat predicting none, though for electrons only narrowly without the gaps of over 5 eV, but those between two metals on one substrate didn't: they were 0.44 eV off against 0.38, though 70% of those measured at 0.2 eV or more had the right sign. The works were compared with those of 62 pairs, mostly from liquid drops on ceramics or glass and then raised by 28% (the median by which the solid metals' calculated surface energies exceed their liquids' measured surface tensions), and were 0.76 J/m² too high on average, most of all on nitrides, SiC and diamond, and their differences were worse than predicting none (1.04 against 0.54 J/m²). The dipole is unchecked. Where two metals' barriers were calculated to differ by 0.65 eV or more, the measured difference was typically a third of that, so a ranking of metals is the calculation's, and may not hold in real contacts. The 25 electron barriers that were calculated at 0.6 eV or less, with 1.5 eV or more for holes, were 0.5 eV too low on average. About a fifth of the library was added after this comparison: most of its magnets, ordered alloys and semimetals, every crystal of over 24 atoms, and those with Pr, Nd or a noble gas. Eleven electron barriers with those metals, seven of them Cr's, were then 0.77 eV off, or 0.43 without Cr on BN, which was 2.2 eV too low. Three more were stopped unfinished.", "properties": {"electron barrier": {"bar": "missed, with an error in a change of substrate of 0.63 eV, against a bar of 0.40 and 1.31 for predicting no change", "least_change_taken_as_resolved": "0.65 eV"}, "hole barrier": {"bar": "missed, with an error in a change of substrate of 0.80 eV, against a bar of 0.40 and 1.71 for predicting no change", "least_change_taken_as_resolved": "0.8 eV"}}, "failed": {"a barrier's change between two metals on one substrate": "an error of 0.44 eV, against a bar of 0.40 and 0.38 for predicting no change", "work of separation": "an error in a change of 1.04 J/m², against a bar of 0.45 and 0.54 for predicting no change"}}, "known_limit": "Against measurements of liquid metals on crystals with a gap, this method's works of separation did worse than predicting no change. They are those of ideal, clean faces, and can be many times the measured ones, above all on diamond, SiC and nitrides.", "warnings": ["Nothing tests how far the two crystals would react in time, or whether this interface could be grown. Other faces, endings or oxygen contents can give very different values."], "substrate": {"formula": "AcCl3", "space_group": "P6_3/m", "lattice_lengths_A": [7.61, 7.61, 4.552], "face": "(10-11)", "cells_in_the_ending": 1, "outer_planes_before_relaxing": "Cl, Cl at 0.4 Å, AcCl at 1.3 Å, AcCl at 2.1 Å", "on_the_relaxed_bare_face": "each element's outermost atom lies at a depth of 0.0 Å for Cl and 1.4 Å for Ac", "hse06_gap_eV": 6.28, "r2scan_rvv10_gap_without_spin_orbit_coupling_eV": 5.55, "spin_orbit_coupling_included": true, "bare_ionisation_energy_eV": 8.63, "bare_electron_affinity_eV": 2.36}, "film": {"formula": "Pd", "space_group": "Fm-3m", "lattice_lengths_A": [3.897, 3.897, 3.897], "face": "(100)", "cells_in_the_ending": 1, "outer_planes_before_relaxing": "Pd, Pd at 1.9 Å", "note": "The lattice lengths are the unstrained crystal's, and the bare levels the strained film's.", "bare_work_function_eV": 5.18}, "fit": "8 cells of Pd(100) on 1 of AcCl₃(10-11), with [010] along [1-210], in 61.0 Å² and 88 atoms; the film is strained by +2.8% and −2.4% in the plane and +0.1% along its normal", "values": {"electron_barrier_eV": 2.82, "hole_barrier_eV": 3.46, "work_of_separation_J_per_m2": 0.8, "shortest_distance_across_A": 2.45, "interface_dipole_eV": 0.01}, "standard_errors": {}, "definitions": {"electron_barrier_eV": "The substrate's conduction edge less the Fermi level.", "hole_barrier_eV": "The Fermi level less the substrate's valence edge.", "work_of_separation_J_per_m2": "The energy to part the interface into two relaxed slabs, with the film still strained.", "shortest_distance_across_A": "The shortest distance between an atom of the substrate and one of the film.", "interface_dipole_eV": "How far joining raises the film's levels against the substrate's, from where a common vacuum level puts them."}, "search": ["the learned potential PET-MAD, with D3's dispersion, relaxed 32 placings, and has a work of separation of 1.04 J/m² for this one", "AcCl₃ ends, before relaxing and in one cell of its face, in Cl, Cl at 0.4 Å, AcCl at 1.3 Å, AcCl at 2.1 Å"], "other_endings": [], "bonding": "shortest distance across 2.45 Å (Pd–Cl, the film's atom first); contacts within 1.17 times their covalent radii and 0.7 Å of both atoms' shortest: Pd–Cl 9.8 per nm² at 2.45–2.80 Å, Pd–Ac 3.3 per nm² at 3.16–3.75 Å", "structure": {"cell_A": [[7.61, 0.0, 0.0], [3.805, 8.01, 0.0], [0.0, 0.0, 43.2]], "symbols": "Cl Cl Cl Ac Ac Cl Cl Cl Cl Cl Cl Ac Ac Cl Cl Cl Cl Cl Cl Ac Ac Cl Cl Cl Cl Cl Cl Ac Ac Cl Cl Cl Cl Cl Cl Ac Ac Cl Cl Cl Pd Pd Pd Pd Pd Pd Pd Pd Pd Pd Pd Pd Pd Pd Pd Pd Pd Pd Pd Pd Pd Pd Pd Pd Pd Pd Pd Pd Pd Pd Pd Pd Pd Pd Pd Pd Pd Pd Pd Pd Pd Pd Pd Pd Pd Pd Pd Pd", "substrate_atoms": 40, "positions_from_the_learned_potential_A": [[9.67, 4.97, 7.02], [8.01, 1.39, 7.12], [6.59, 6.27, 7.82], [3.83, 6.75, 8.5], [7.66, 3.7, 8.95], [4.61, 3.83, 9.15], [6.33, 0.98, 9.98], [9.41, 5.63, 10.45], [1.98, 2.02, 10.59], [5.11, 6.65, 11.16], [6.85, 3.77, 11.9], [3.82, 3.99, 12.05], [7.61, 0.91, 12.68], [4.61, 1.2, 12.88], [10.21, 6.29, 13.63], [1.8, 2.91, 14.06], [5.81, 7.44, 14.42], [5.0, 4.06, 14.85], [6.8, 1.14, 15.6], [3.8, 1.43, 15.8], [3.8, 6.34, 16.42], [8.42, 6.62, 16.62], [2.61, 3.7, 17.37], [1.8, 0.32, 17.8], [5.81, 4.86, 18.17], [5.0, 1.47, 18.6], [10.61, 6.56, 19.35], [7.61, 6.85, 19.55], [3.78, 3.74, 20.19], [8.38, 4.07, 20.39], [2.48, 1.12, 21.02], [5.61, 5.74, 21.46], [5.73, 2.26, 21.83], [8.83, 6.95, 22.41], [2.94, 4.06, 23.06], [7.67, 4.37, 23.43], [3.58, 1.14, 23.85], [8.2, 1.5, 24.05], [5.9, 6.59, 24.49], [5.35, 3.29, 24.9], [3.1, 1.59, 36.18], [6.91, 7.6, 34.26], [3.1, 1.6, 32.33], [6.91, 7.6, 30.39], [3.04, 1.58, 28.44], [6.98, 7.55, 26.46], [5.0, 3.6, 36.18], [5.0, 1.59, 34.26], [5.0, 3.6, 32.33], [4.99, 1.61, 30.38], [4.98, 3.59, 28.47], [4.99, 1.53, 26.59], [6.91, 5.6, 36.18], [6.91, 3.6, 34.26], [6.91, 5.6, 32.33], [6.91, 3.59, 30.38], [6.92, 5.6, 28.47], [7.05, 3.62, 26.59], [8.81, 7.6, 36.18], [8.81, 5.6, 34.26], [8.81, 7.6, 32.33], [8.81, 5.61, 30.4], [8.8, 7.62, 28.45], [8.85, 5.63, 26.42], [6.91, 1.59, 36.18], [10.71, 7.6, 34.26], [6.91, 1.6, 32.33], [10.71, 7.61, 30.4], [6.95, 1.59, 28.48], [10.69, 7.61, 26.5], [8.81, 3.6, 36.18], [1.2, 1.59, 34.26], [8.81, 3.6, 32.33], [1.21, 1.59, 30.41], [8.83, 3.61, 28.46], [1.25, 1.55, 26.4], [3.1, 5.6, 36.18], [3.1, 3.6, 34.26], [3.1, 5.6, 32.33], [3.09, 3.6, 30.4], [3.08, 5.62, 28.47], [3.02, 3.59, 26.48], [5.0, 7.6, 36.18], [5.0, 5.6, 34.26], [5.0, 7.6, 32.33], [5.01, 5.6, 30.39], [5.0, 7.59, 28.45], [4.91, 5.59, 26.57]], "relaxed_positions_A": [[9.67, 4.97, 7.02], [8.01, 1.39, 7.12], [6.59, 6.27, 7.82], [3.83, 6.75, 8.5], [7.66, 3.7, 8.95], [4.61, 3.83, 9.15], [6.33, 0.98, 9.98], [9.41, 5.63, 10.45], [1.98, 2.02, 10.59], [5.11, 6.65, 11.16], [6.85, 3.77, 11.9], [3.82, 3.99, 12.05], [7.61, 0.91, 12.68], [4.61, 1.2, 12.88], [10.21, 6.29, 13.63], [1.8, 2.91, 14.06], [5.81, 7.44, 14.42], [5.0, 4.06, 14.85], [6.8, 1.14, 15.6], [3.8, 1.43, 15.8], [3.8, 6.34, 16.42], [8.42, 6.62, 16.62], [2.61, 3.7, 17.37], [1.8, 0.32, 17.8], [5.81, 4.86, 18.17], [5.0, 1.47, 18.6], [10.61, 6.56, 19.35], [7.61, 6.85, 19.55], [3.79, 3.74, 20.16], [8.4, 4.06, 20.39], [2.53, 1.12, 21.08], [5.6, 5.73, 21.49], [5.76, 2.29, 21.91], [8.79, 6.95, 22.43], [2.9, 4.02, 23.07], [7.6, 4.32, 23.33], [3.61, 1.17, 23.9], [8.27, 1.53, 24.17], [6.04, 6.59, 24.57], [5.33, 3.35, 24.99], [3.14, 1.57, 36.32], [6.95, 7.58, 34.4], [3.14, 1.58, 32.47], [6.95, 7.59, 30.54], [3.1, 1.55, 28.58], [7.04, 7.55, 26.6], [5.04, 3.58, 36.32], [5.04, 1.57, 34.4], [5.04, 3.58, 32.47], [5.03, 1.59, 30.53], [5.03, 3.58, 28.61], [5.05, 1.52, 26.68], [6.95, 5.58, 36.32], [6.95, 3.58, 34.4], [6.95, 5.58, 32.47], [6.96, 3.58, 30.53], [6.98, 5.59, 28.61], [7.07, 3.61, 26.7], [8.85, 7.58, 36.32], [8.85, 5.58, 34.4], [8.85, 7.58, 32.47], [8.85, 5.59, 30.55], [8.84, 7.61, 28.61], [8.9, 5.59, 26.61], [6.95, 1.57, 36.32], [10.75, 7.58, 34.4], [6.95, 1.58, 32.47], [10.75, 7.59, 30.55], [6.98, 1.57, 28.61], [10.72, 7.58, 26.66], [8.85, 3.58, 36.32], [1.24, 1.57, 34.4], [8.85, 3.58, 32.47], [1.24, 1.57, 30.55], [8.86, 3.57, 28.59], [1.29, 1.54, 26.54], [3.14, 5.58, 36.32], [3.14, 3.58, 34.4], [3.14, 5.58, 32.47], [3.13, 3.57, 30.53], [3.13, 5.6, 28.63], [3.09, 3.58, 26.65], [5.04, 7.58, 36.32], [5.04, 5.58, 34.4], [5.04, 7.58, 32.47], [5.05, 5.58, 30.53], [5.05, 7.58, 28.59], [4.97, 5.61, 26.71]], "largest_force_eV_per_A": 0.055}, "run_times": ["structure search with the learned potential PET-MAD and D3 (88 atoms): 124 s on 16 vCPUs (Intel Xeon).", "r²SCAN+rVV10 potentials and edges of a bulk crystal in our DFT code (8 atoms): 9 s on 16 vCPUs (Intel Xeon).", "HSE06 band edges of a bulk crystal in our DFT code (8 atoms): 82 s on 16 vCPUs (AMD EPYC).", "r²SCAN+rVV10 relaxation of a slab in our DFT code, 2 runs (40 to 88 atoms): 128 to 1,356 s each on 16 vCPUs (AMD EPYC, Intel Xeon).", "r²SCAN+rVV10 single point of a slab in our DFT code, 2 runs (40 to 88 atoms): 122 to 3,221 s each on 16 vCPUs (Intel Xeon).", "r²SCAN+rVV10 relaxation of a slab in our DFT code (48 atoms): 21 s on 16 vCPUs (Intel Xeon).", "r²SCAN+rVV10 single point of a slab in our DFT code (48 atoms): 91 s on 16 vCPUs (Intel Xeon)."]}